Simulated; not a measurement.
{"material": "Cmcm KCuO₂(010) on Pmc2₁ AlInN₂(010) [wurtzite (10-10)]", "family": "junctions of semiconductors and insulators", "design": {"substrate": "AlInN2", "film": "KCuO2", "fit": 1}, "method": "One abrupt interface between two stoichiometric slabs in vacuum, at 0 K, with the film strained to the substrate. Indices are on the axes of each space group's standard setting. Each crystal was relaxed beforehand in r²SCAN+rVV10 in VASP. The learned potential PET-MAD ranked its faces and endings, and with D3 chose the arrangement, and but for magnetic metals and some other magnets set the film's thinning and inner displacements and each slab's far face, which DFT holds as they are. r²SCAN+rVV10 in our DFT code (PAW, 480 eV, dipole correction) relaxed up to 6 Å on each side of the interface, and the same atoms of each slab alone, for up to three pairs of endings. The values are those of the pair with the highest work of separation less the cost of its two cuts, which is the potential's less what the bare slabs gain in DFT. Band edges are those of the unstrained bulk crystals in HSE06, plus any spin–orbit shift from r²SCAN in VASP, lined up by the atoms' potentials in each slab's middle, and followed to the interface along any field there.", "check_against_measurements": {"summary": "The valence offsets were compared with published measurements on 103 pairs, whatever face was measured, and the conduction offsets on 40, many of them derived from measured gaps. They were 0.91 and 0.93 eV off (root mean square). Half of the valence offsets were within 0.38 eV, but 19 missed by over 1 eV, and the worst by 3.9 eV. Sorted afterwards, those with a face that is said to be made neutral by a partly filled plane, or with a warning of a field, did no better than predicting no change, and those with a gap of over 6 eV were about 1.2 eV off. The work and the dipole are unchecked. About a fifth of the library was added after this comparison: most of its magnets, ordered alloys and semimetals, every crystal of over 24 atoms, and those with Pr, Nd or a noble gas.", "properties": {"valence offset": {"bar": "missed, with a mean error in a change of 0.92 eV, against a bar of 0.35 and 1.76 for predicting no change", "least_change_taken_as_resolved": "0.95 eV"}, "conduction offset": {"bar": "missed, with a mean error in a change of 0.70 eV, against a bar of 0.35 and 1.42 for predicting no change", "least_change_taken_as_resolved": "0.95 eV"}}}, "known_limit": "Our DFT code often warns that a k-mesh, which is shifted off Γ, lacks the crystal's symmetry. For 107 bulk crystals with that warning, the HSE06 gaps were within 0.1 eV of VASP's. Its effect on the slabs is untested.", "warnings": ["Under this face, AlInN₂'s ordered cell has planes with unlike shares of In and Al, where a random alloy's are alike. So its bare levels and the values belong to this ordering and ending, and needn't be the alloy's.", "AlInN₂ is a small ordered cell, which stands for a crystal whose mixed atoms are usually disordered. Its gap and band edges may differ from a random one's by a few tenths of an eV.", "Nothing tests how far the two crystals would react in time, or whether this interface could be grown. Other faces, endings or oxygen contents can give very different values."], "substrate": {"formula": "AlInN2", "space_group": "Pmc2_1", "lattice_lengths_A": [3.288, 5.762, 5.368], "face": "(010)", "cells_in_the_ending": 1, "outer_planes_before_relaxing": "InN, AlN at 1.0 Å, AlN at 2.7 Å", "on_the_relaxed_bare_face": "each element's outermost atom lies at a depth of 0.0 Å for N, 0.1 Å for In and 0.8 Å for Al", "hse06_gap_eV": 2.51, "r2scan_rvv10_gap_without_spin_orbit_coupling_eV": 1.75, "spin_orbit_coupling_included": true, "bare_ionisation_energy_eV": 6.04, "bare_electron_affinity_eV": 3.53}, "film": {"formula": "KCuO2", "space_group": "Cmcm", "lattice_lengths_A": [4.301, 11.591, 5.406], "face": "(010)", "cells_in_the_ending": 1, "outer_planes_before_relaxing": "K, O₂ at 1.1 Å, Cu₂ at 2.3 Å", "on_the_relaxed_bare_face": "each element's outermost atom lies at a depth of 0.0 Å for K, 0.9 Å for O and 2.1 Å for Cu", "note": "The lattice lengths are the unstrained crystal's, and the bare levels the strained film's.", "hse06_gap_eV": 2.94, "r2scan_rvv10_gap_without_spin_orbit_coupling_eV": 1.23, "spin_orbit_coupling_included": true, "bare_ionisation_energy_eV": 4.4, "bare_electron_affinity_eV": 1.45}, "fit": "3 cells of KCuO₂(010) on 4 of AlInN₂(010), with [001] along [001], in 70.6 Å² and 224 atoms; the film is strained by +1.9% and −0.7% in the plane and −0.3% along its normal", "values": {"valence_offset_eV": 0.17, "conduction_offset_eV": 0.6, "work_of_separation_J_per_m2": 0.49, "shortest_distance_across_A": 2.69, "interface_dipole_eV": -1.47, "alignment": "staggered (type II), with the lower conduction edge in AlInN₂ and the higher valence edge in KCuO₂"}, "standard_errors": {}, "definitions": {"valence_offset_eV": "The film's valence edge less the substrate's.", "conduction_offset_eV": "The film's conduction edge less the substrate's.", "work_of_separation_J_per_m2": "The energy to part the interface into two relaxed slabs, with the film still strained.", "shortest_distance_across_A": "The shortest distance between an atom of the substrate and one of the film.", "interface_dipole_eV": "How far joining raises the film's levels against the substrate's, from where a common vacuum level puts them."}, "search": ["the learned potential PET-MAD, with D3's dispersion, relaxed 32 placings, and has a work of separation of 0.58 J/m² for this one", "AlInN₂ ends, before relaxing and in one cell of its face, in InN, AlN at 1.0 Å, AlN at 2.7 Å", "KCuO₂ ends, before relaxing and in one cell of its face, in K, O₂ at 1.1 Å, Cu₂ at 2.3 Å", "AlInN₂'s indices are on its ordered cell's axes, and its (010) is the (10-10) face of its parent wurtzite"], "other_endings": [], "bonding": "shortest distance across 2.69 Å (K–N, the film's atom first); contacts within 1.17 times their covalent radii and 0.7 Å of both atoms' shortest: K–N 5.7 per nm² at 2.69–3.20 Å, K–Al 2.8 per nm² at 3.26–3.31 Å", "structure": {"cell_A": [[0.0, 5.368, 0.0], [-13.152, 0.0, 0.0], [0.0, 0.0, 60.48]], "symbols": "In N Al N N Al N In In N Al N N Al N In In N Al N N Al N In In N Al N N Al N In In N Al N N Al N In In N Al N N Al N In In N Al N N Al N In In N Al N N Al N In In N Al N N Al N In In N Al N N Al N In In N Al N N Al N In In N Al N N Al N In In N Al N N Al N In In N Al N N Al N In In N Al N N Al N In In N Al N N Al N In K O O Cu Cu O O K K O O Cu Cu O O K K O O Cu Cu O O K K O O Cu Cu O O K K O O Cu Cu O O K K O O Cu Cu O O K K O O Cu Cu O O K K O O Cu Cu O O K K O O Cu Cu O O K K O O Cu Cu O O K K O O Cu Cu O O K K O O Cu Cu O O K", "substrate_atoms": 128, "positions_from_the_learned_potential_A": [[-9.87, 5.17, 7.99], [-9.86, 3.13, 7.83], [-8.22, 2.66, 8.62], [-8.22, 0.78, 8.85], [-8.22, 3.48, 10.38], [-8.22, 5.35, 10.6], [-9.86, 0.51, 11.41], [-9.87, 2.69, 11.47], [-9.86, 5.36, 13.51], [-9.86, 3.18, 13.58], [-8.22, 2.67, 14.45], [-8.22, 0.8, 14.6], [-8.22, 3.48, 16.14], [-8.22, 5.36, 16.3], [-9.86, 0.5, 17.16], [-9.86, 2.68, 17.24], [-9.86, 5.36, 19.27], [-9.86, 3.18, 19.35], [-8.22, 2.67, 20.21], [-8.22, 0.8, 20.36], [-8.22, 3.48, 21.91], [-8.22, 5.36, 22.06], [-9.86, 0.5, 22.92], [-9.86, 2.68, 23.0], [-9.86, 0.01, 25.02], [-9.86, 3.19, 25.11], [-8.21, 2.66, 25.91], [-8.22, 0.79, 26.11], [-8.21, 3.47, 27.65], [-8.21, 5.35, 27.87], [-9.86, 0.45, 28.65], [-9.86, 2.49, 28.49], [-6.58, 5.17, 7.99], [-6.58, 3.13, 7.83], [-4.93, 2.66, 8.62], [-4.93, 0.78, 8.85], [-4.93, 3.48, 10.38], [-4.93, 5.35, 10.6], [-6.58, 0.51, 11.41], [-6.58, 2.69, 11.47], [-6.58, 5.36, 13.51], [-6.58, 3.18, 13.58], [-4.93, 2.67, 14.45], [-4.93, 0.8, 14.6], [-4.93, 3.48, 16.14], [-4.93, 5.36, 16.3], [-6.58, 0.5, 17.16], [-6.58, 2.68, 17.24], [-6.58, 5.36, 19.27], [-6.58, 3.18, 19.35], [-4.93, 2.67, 20.21], [-4.93, 0.8, 20.36], [-4.93, 3.48, 21.91], [-4.93, 5.36, 22.06], [-6.58, 0.5, 22.92], [-6.58, 2.68, 23.0], [-6.57, 0.01, 25.02], [-6.56, 3.19, 25.11], [-4.92, 2.66, 25.94], [-4.93, 0.79, 26.11], [-4.92, 3.45, 27.69], [-4.91, 5.35, 27.85], [-6.56, 0.46, 28.65], [-6.59, 2.5, 28.55], [-3.29, 5.17, 7.99], [-3.29, 3.13, 7.83], [-1.64, 2.66, 8.62], [-1.65, 0.78, 8.85], [-1.65, 3.48, 10.38], [-1.64, 5.35, 10.6], [-3.29, 0.51, 11.41], [-3.29, 2.69, 11.47], [-3.29, 5.36, 13.51], [-3.29, 3.18, 13.58], [-1.64, 2.67, 14.45], [-1.64, 0.8, 14.6], [-1.64, 3.48, 16.14], [-1.64, 5.36, 16.3], [-3.29, 0.5, 17.16], [-3.29, 2.68, 17.24], [-3.29, 5.36, 19.27], [-3.29, 3.18, 19.35], [-1.64, 2.67, 20.21], [-1.64, 0.8, 20.36], [-1.64, 3.48, 21.91], [-1.64, 5.36, 22.06], [-3.29, 0.5, 22.92], [-3.29, 2.68, 23.0], [-3.29, 0.0, 25.01], [-3.28, 3.19, 25.11], [-1.65, 2.66, 25.94], [-1.65, 0.78, 26.11], [-1.65, 3.45, 27.7], [-1.65, 5.35, 27.84], [-3.28, 0.45, 28.68], [-3.28, 2.5, 28.64], [-0.0, 5.17, 7.99], [-0.0, 3.13, 7.83], [-11.51, 2.66, 8.62], [-11.51, 0.78, 8.85], [-11.51, 3.48, 10.38], [-11.51, 5.35, 10.6], [-0.0, 0.51, 11.41], [-0.0, 2.69, 11.47], [0.0, 5.36, 13.51], [0.0, 3.18, 13.58], [-11.51, 2.67, 14.45], [-11.51, 0.8, 14.6], [-11.51, 3.48, 16.14], [-11.51, 5.36, 16.3], [0.0, 0.5, 17.16], [0.0, 2.68, 17.24], [0.0, 5.36, 19.27], [0.0, 3.18, 19.35], [-11.51, 2.67, 20.21], [-11.51, 0.8, 20.36], [-11.51, 3.48, 21.91], [-11.51, 5.36, 22.06], [0.0, 0.5, 22.92], [0.0, 2.68, 23.0], [-0.0, 0.01, 25.02], [-0.01, 3.2, 25.11], [-11.52, 2.66, 25.91], [-11.51, 0.79, 26.12], [-11.51, 3.47, 27.66], [-11.52, 5.35, 27.86], [-0.01, 0.46, 28.65], [-13.13, 2.51, 28.57], [-7.73, 2.76, 52.65], [-5.54, 4.08, 51.77], [-5.54, 1.45, 51.77], [-9.93, 0.08, 50.59], [-5.54, 2.76, 50.51], [-5.54, 4.13, 49.33], [-5.54, 1.39, 49.33], [-7.73, 0.08, 48.28], [-5.54, 2.76, 47.08], [-7.73, 4.08, 46.02], [-7.73, 1.45, 46.02], [-7.73, 0.08, 44.82], [-7.73, 2.76, 44.76], [-7.73, 4.13, 43.56], [-7.73, 1.4, 43.56], [-5.54, 0.08, 42.5], [-7.73, 2.76, 41.3], [-5.54, 4.08, 40.24], [-5.54, 1.45, 40.24], [-9.93, 0.08, 39.04], [-5.54, 2.76, 38.98], [-5.54, 4.13, 37.78], [-5.54, 1.4, 37.78], [-7.73, 0.08, 36.72], [-5.54, 2.75, 35.53], [-7.74, 4.07, 34.47], [-7.74, 1.43, 34.46], [-7.69, 0.07, 33.27], [-7.71, 2.75, 33.22], [-7.68, 4.11, 32.02], [-7.69, 1.4, 32.03], [-9.94, 0.05, 31.3], [-12.11, 2.76, 52.65], [-9.92, 4.08, 51.77], [-9.92, 1.45, 51.77], [-1.16, 0.08, 50.59], [-9.93, 2.76, 50.51], [-9.93, 4.13, 49.33], [-9.93, 1.39, 49.33], [-12.11, 0.08, 48.28], [-9.93, 2.76, 47.08], [-12.12, 4.08, 46.02], [-12.12, 1.45, 46.02], [-12.12, 0.08, 44.82], [-12.12, 2.76, 44.76], [-12.12, 4.13, 43.56], [-12.12, 1.4, 43.56], [-9.93, 0.08, 42.5], [-12.12, 2.76, 41.3], [-9.93, 4.08, 40.24], [-9.93, 1.45, 40.24], [-1.16, 0.08, 39.04], [-9.93, 2.76, 38.98], [-9.93, 4.13, 37.78], [-9.93, 1.4, 37.78], [-12.12, 0.08, 36.72], [-9.94, 2.76, 35.51], [-12.12, 4.07, 34.45], [-12.12, 1.43, 34.45], [-12.19, 0.07, 33.26], [-12.16, 2.75, 33.21], [-12.21, 4.11, 32.01], [-12.2, 1.4, 32.02], [-1.24, 0.08, 31.11], [-3.35, 2.76, 52.65], [-1.16, 4.08, 51.77], [-1.15, 1.45, 51.77], [-5.54, 0.08, 50.59], [-1.16, 2.76, 50.51], [-1.16, 4.13, 49.33], [-1.16, 1.39, 49.33], [-3.35, 0.08, 48.28], [-1.16, 2.76, 47.08], [-3.35, 4.08, 46.02], [-3.35, 1.45, 46.02], [-3.35, 0.08, 44.82], [-3.35, 2.76, 44.76], [-3.35, 4.13, 43.56], [-3.35, 1.4, 43.56], [-1.16, 0.08, 42.5], [-3.35, 2.76, 41.3], [-1.16, 4.08, 40.24], [-1.16, 1.45, 40.24], [-5.54, 0.08, 39.04], [-1.16, 2.76, 38.98], [-1.16, 4.13, 37.78], [-1.16, 1.4, 37.78], [-3.35, 0.08, 36.72], [-1.15, 2.76, 35.52], [-3.35, 4.08, 34.49], [-3.35, 1.44, 34.49], [-3.35, 0.08, 33.3], [-3.35, 2.77, 33.24], [-3.35, 4.11, 32.05], [-3.35, 1.42, 32.06], [-5.49, 0.08, 31.15]], "relaxed_positions_A": [[-9.87, 5.17, 7.99], [-9.86, 3.13, 7.83], [-8.22, 2.66, 8.62], [-8.22, 0.78, 8.85], [-8.22, 3.48, 10.38], [-8.22, 5.35, 10.6], [-9.86, 0.51, 11.41], [-9.87, 2.69, 11.47], [-9.86, 5.36, 13.51], [-9.86, 3.18, 13.58], [-8.22, 2.67, 14.45], [-8.22, 0.8, 14.6], [-8.22, 3.48, 16.14], [-8.22, 5.36, 16.3], [-9.86, 0.5, 17.16], [-9.86, 2.68, 17.24], [-9.86, 5.36, 19.27], [-9.86, 3.18, 19.35], [-8.22, 2.67, 20.21], [-8.22, 0.8, 20.36], [-8.22, 3.48, 21.91], [-8.22, 5.36, 22.06], [-9.86, 0.5, 22.92], [-9.86, 2.68, 23.0], [-9.86, 0.01, 25.04], [-9.86, 3.19, 25.11], [-8.21, 2.67, 25.93], [-8.22, 0.8, 26.11], [-8.21, 3.49, 27.66], [-8.21, 5.37, 27.87], [-9.86, 0.48, 28.63], [-9.86, 2.54, 28.55], [-6.58, 5.17, 7.99], [-6.58, 3.13, 7.83], [-4.93, 2.66, 8.62], [-4.93, 0.78, 8.85], [-4.93, 3.48, 10.38], [-4.93, 5.35, 10.6], [-6.58, 0.51, 11.41], [-6.58, 2.69, 11.47], [-6.58, 5.36, 13.51], [-6.58, 3.18, 13.58], [-4.93, 2.67, 14.45], [-4.93, 0.8, 14.6], [-4.93, 3.48, 16.14], [-4.93, 5.36, 16.3], [-6.58, 0.5, 17.16], [-6.58, 2.68, 17.24], [-6.58, 5.36, 19.27], [-6.58, 3.18, 19.35], [-4.93, 2.67, 20.21], [-4.93, 0.8, 20.36], [-4.93, 3.48, 21.91], [-4.93, 5.36, 22.06], [-6.58, 0.5, 22.92], [-6.58, 2.68, 23.0], [-6.57, 0.01, 25.04], [-6.56, 3.19, 25.11], [-4.92, 2.66, 25.97], [-4.92, 0.79, 26.11], [-4.92, 3.47, 27.72], [-4.91, 5.38, 27.85], [-6.56, 0.49, 28.63], [-6.59, 2.55, 28.63], [-3.29, 5.17, 7.99], [-3.29, 3.13, 7.83], [-1.64, 2.66, 8.62], [-1.65, 0.78, 8.85], [-1.65, 3.48, 10.38], [-1.64, 5.35, 10.6], [-3.29, 0.51, 11.41], [-3.29, 2.69, 11.47], [-3.29, 5.36, 13.51], [-3.29, 3.18, 13.58], [-1.64, 2.67, 14.45], [-1.64, 0.8, 14.6], [-1.64, 3.48, 16.14], [-1.64, 5.36, 16.3], [-3.29, 0.5, 17.16], [-3.29, 2.68, 17.24], [-3.29, 5.36, 19.27], [-3.29, 3.18, 19.35], [-1.64, 2.67, 20.21], [-1.64, 0.8, 20.36], [-1.64, 3.48, 21.91], [-1.64, 5.36, 22.06], [-3.29, 0.5, 22.92], [-3.29, 2.68, 23.0], [-3.29, 0.0, 25.03], [-3.29, 3.19, 25.12], [-1.65, 2.66, 25.97], [-1.65, 0.79, 26.1], [-1.65, 3.47, 27.72], [-1.66, 5.37, 27.85], [-3.28, 0.48, 28.67], [-3.29, 2.56, 28.73], [-0.0, 5.17, 7.99], [-0.0, 3.13, 7.83], [-11.51, 2.66, 8.62], [-11.51, 0.78, 8.85], [-11.51, 3.48, 10.38], [-11.51, 5.35, 10.6], [-0.0, 0.51, 11.41], [-0.0, 2.69, 11.47], [0.0, 5.36, 13.51], [0.0, 3.18, 13.58], [-11.51, 2.67, 14.45], [-11.51, 0.8, 14.6], [-11.51, 3.48, 16.14], [-11.51, 5.36, 16.3], [0.0, 0.5, 17.16], [0.0, 2.68, 17.24], [0.0, 5.36, 19.27], [0.0, 3.18, 19.35], [-11.51, 2.67, 20.21], [-11.51, 0.8, 20.36], [-11.51, 3.48, 21.91], [-11.51, 5.36, 22.06], [0.0, 0.5, 22.92], [0.0, 2.68, 23.0], [-0.0, 0.01, 25.04], [-0.01, 3.19, 25.11], [-11.52, 2.67, 25.94], [-11.51, 0.8, 26.11], [-11.52, 3.49, 27.67], [-11.52, 5.37, 27.87], [-0.02, 0.49, 28.63], [-13.13, 2.55, 28.65], [-7.74, 2.74, 52.59], [-5.55, 4.05, 51.72], [-5.55, 1.42, 51.72], [-9.93, 0.05, 50.53], [-5.55, 2.74, 50.46], [-5.55, 4.11, 49.28], [-5.55, 1.37, 49.28], [-7.74, 0.05, 48.22], [-5.55, 2.74, 47.02], [-7.74, 4.05, 45.96], [-7.74, 1.42, 45.96], [-7.74, 0.05, 44.76], [-7.74, 2.74, 44.71], [-7.74, 4.1, 43.51], [-7.74, 1.37, 43.51], [-5.55, 0.05, 42.44], [-7.74, 2.74, 41.24], [-5.55, 4.05, 40.18], [-5.55, 1.42, 40.18], [-9.93, 0.05, 38.98], [-5.55, 2.74, 38.92], [-5.55, 4.1, 37.73], [-5.55, 1.37, 37.73], [-7.74, 0.05, 36.66], [-5.54, 2.74, 35.47], [-7.72, 4.05, 34.4], [-7.73, 1.41, 34.4], [-7.68, 0.05, 33.21], [-7.7, 2.73, 33.15], [-7.68, 4.08, 31.95], [-7.68, 1.38, 31.96], [-9.94, 0.02, 31.27], [-12.12, 2.74, 52.59], [-9.93, 4.05, 51.72], [-9.93, 1.42, 51.72], [-1.16, 0.05, 50.53], [-9.93, 2.74, 50.46], [-9.94, 4.11, 49.28], [-9.93, 1.37, 49.28], [-12.12, 0.05, 48.22], [-9.93, 2.74, 47.02], [-12.12, 4.05, 45.96], [-12.12, 1.42, 45.96], [-12.12, 0.05, 44.76], [-12.12, 2.74, 44.71], [-12.12, 4.1, 43.51], [-12.12, 1.37, 43.51], [-9.93, 0.05, 42.44], [-12.12, 2.74, 41.24], [-9.93, 4.05, 40.18], [-9.93, 1.42, 40.18], [-1.16, 0.05, 38.98], [-9.93, 2.74, 38.92], [-9.93, 4.1, 37.73], [-9.93, 1.37, 37.73], [-12.13, 0.05, 36.66], [-9.94, 2.74, 35.45], [-12.15, 4.05, 34.39], [-12.15, 1.41, 34.39], [-12.2, 0.05, 33.2], [-12.18, 2.73, 33.14], [-12.22, 4.08, 31.94], [-12.2, 1.38, 31.95], [-1.23, 0.05, 31.08], [-3.35, 2.74, 52.59], [-1.16, 4.05, 51.72], [-1.16, 1.42, 51.72], [-5.55, 0.05, 50.53], [-1.16, 2.74, 50.46], [-1.17, 4.11, 49.28], [-1.16, 1.37, 49.28], [-3.35, 0.05, 48.22], [-1.16, 2.74, 47.02], [-3.36, 4.05, 45.96], [-3.36, 1.42, 45.96], [-3.36, 0.05, 44.76], [-3.36, 2.74, 44.71], [-3.36, 4.1, 43.51], [-3.36, 1.37, 43.51], [-1.16, 0.05, 42.44], [-3.36, 2.74, 41.24], [-1.16, 4.05, 40.18], [-1.16, 1.42, 40.18], [-5.55, 0.05, 38.98], [-1.16, 2.74, 38.92], [-1.16, 4.1, 37.73], [-1.16, 1.37, 37.73], [-3.36, 0.05, 36.66], [-1.17, 2.74, 35.48], [-3.35, 4.06, 34.41], [-3.35, 1.41, 34.41], [-3.35, 0.05, 33.21], [-3.35, 2.74, 33.16], [-3.35, 4.08, 31.96], [-3.35, 1.39, 31.97], [-5.49, 0.04, 31.11]], "largest_force_eV_per_A": 0.05}, "run_times": ["structure search with the learned potential PET-MAD and D3 (224 atoms): 543 s on 16 vCPUs (AMD EPYC).", "r²SCAN+rVV10 potentials and edges of a bulk crystal in our DFT code, 2 runs (8 atoms): 5 s each on 16 vCPUs (AMD EPYC).", "HSE06 band edges of a bulk crystal in our DFT code, 2 runs (8 atoms): 9 to 12 s each on 16 vCPUs (AMD EPYC).", "r²SCAN+rVV10 relaxation of a slab in our DFT code, 3 runs (96 to 224 atoms): 121 to 1,393 s each on 16 vCPUs (AMD EPYC, Intel Xeon).", "r²SCAN+rVV10 single point of a slab in our DFT code, 3 runs (96 to 224 atoms): 56 to 390 s each on 16 vCPUs (AMD EPYC, Intel Xeon)."]}